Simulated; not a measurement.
{"formula": "NbIrS4", "space_group": "Pmn2_1", "property": "Bader charges", "method": {"name": "r²SCAN+rVV10, with Bader's analysis of the density", "program": "our DFT code", "known_error": "In our tests on over 100 crystals, our DFT code's and VASP's mean charges of an element differed by 0.01 e in the median, and by about 0.3 e at most, in perchlorates, where our DFT code's match a calculation with all the electrons."}, "notes": ["Sites are numbered by element in the order of the structure's list, and are given only where an element's atoms differ by 0.05 e or more.", "A Bader charge is not an oxidation state: in a salt it's usually smaller, and in an alloy it also counts how the atoms share the space.", "Our own script averages the atoms' charges, and gives any maximum of the density on a bond between two like atoms of a non-metal or metalloid to those atoms.", "The values leave out spin–orbit coupling."], "caution": "The crystal's structure or ground state is in some doubt; see the notes after the results.", "structure": {"cell": {"a": 3.474, "b": 11.287, "c": 11.796}, "sites": [["Ir", "2a", 0, 0.0348, 0], ["Ir", "2a", 0, 0.2421, 0.496], ["Nb", "2a", 0, 0.5507, 1.0029], ["Nb", "2a", 0, 0.7575, 0.4954], ["S", "2a", 0, 0.0583, 0.3949], ["S", "2a", 0, 0.1867, 0.8596], ["S", "2a", 0, 0.3487, 0.1102], ["S", "2a", 0, 0.3921, 0.6385], ["S", "2a", 0, 0.5555, 0.3895], ["S", "2a", 0, 0.7003, 0.8656], ["S", "2a", 0, 0.8513, 0.1004], ["S", "2a", 0, 0.9093, 0.6308]], "relaxed_in": "r²SCAN+rVV10", "starting_structure": "a guess, made by putting other elements into another crystal's structure, and relaxing or resizing it with learned potentials"}, "values": {"mean_charges_e": {"Ir": 0.46, "Nb": 1.95, "S": -0.6}, "charges_of_unlike_sites_e": {"S1": -0.32, "S2": -0.68, "S3": -0.91, "S4": -0.68, "S5": -0.91, "S6": -0.5, "S7": -0.32, "S8": -0.5}, "mean_basin_volumes_Å3": {"Ir": 15.0, "Nb": 11.5, "S": 22.3}}, "ground_state": {"method": "r²SCAN+rVV10", "program": "our DFT code", "energy_above_hull_meV_per_atom": 0, "magnetic_order": "none"}, "notes_on_the_results": {"notes": ["The remaining notes are on the crystal's structure and ground state.", "Learned potentials relaxed some other structures of this formula and put them higher, and DFT didn't calculate them, so one may still be lower.", "In r²SCAN+rVV10, a gap as narrow as this crystal's is often half the real one, or less."]}, "run_times": {"this_property": ["Our DFT code, r²SCAN+rVV10 single point with Bader charges (24 atoms, 96 k-points): 26 s on 16 vCPUs (AMD EPYC)."]}}